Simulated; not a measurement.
{"series": "Paramagnetic pairs with Sn on a site of C in diamond, at the charge -1", "what_changes": "its partner (a small v is a vacancy)", "about": "These values are gathered from the members' own records, and the series may have further members that aren't given here. A pair of members is compared in the methods that have both. The methods disagree on it if two put it in opposite orders, each by more than any stated margin, and it's otherwise too close to tell if one is within that margin. Signs are counted likewise. A percentage is null where the mean size is within the margin. Agreement between methods doesn't show that they're right.", "quantities": [{"quantity": "the principal hyperfine coupling of ¹³C, for the shell and along the axis where it's largest in HSE06, in MHz", "methods_and_checks": ["These are calculated by DFT in VASP, in HSE06, a dielectric-dependent PBE0, r²SCAN and PBEsol, all at HSE06's static structure, with no spin–orbit coupling. Even in the hybrids, a small isotropic part can be off by tens of per cent or more for that reason, as each record's tests on radicals show. Each cell has one k-point. For the same spin density a coupling goes as 1/S. Against measured couplings, HSE06's median error in size was 7% for nuclei other than transition-metal guests' own, which passed our check, and 39% for those, which missed it: d³ and d⁵ ions were too small, and the d⁷ and d⁸ ions of Co, Ni and Cu too large."], "members": [{"member": "Be_C, S = 1/2", "HSE06": 39.7, "DD-PBE0": 40.4, "r²SCAN": 44.7, "PBEsol": 42.4}, {"member": "Mg_C, S = 1/2", "HSE06": 261.0, "DD-PBE0": 245.0, "r²SCAN": 273.0, "PBEsol": 200.0}, {"member": "O_C, S = 1/2", "note": "its own record has a further note. Its name describes its structure poorly.", "HSE06": 175.0, "DD-PBE0": 164.0, "r²SCAN": 173.0, "PBEsol": 135.0}, {"member": "v_C, S = 1/2", "note": "its own record has a further note. The energy changes little in HSE06 as the spin is shared otherwise among its atoms, so a real centre may share it otherwise, or show an average.", "HSE06": 155.0, "DD-PBE0": 147.0, "r²SCAN": 158.0, "PBEsol": 91.5}], "agreement": {"margin": 1.0, "all methods": {"on_each_member's_sign": {"agree": 4, "disagree": 0}, "on_each_pair's_order": {"agree": 6, "disagree": 0}}, "DD-PBE0 against HSE06": {"on_each_member's_sign": {"agree": 4, "disagree": 0}, "on_each_pair's_order": {"agree": 6, "disagree": 0}, "mean_difference": -8.58, "mean_absolute_difference_as_percent_of_the_mean_size": 5.7, "mean_absolute_difference_in_changes_between_members_as_percent_of_their_mean_size": 7.8}, "r²SCAN against HSE06": {"on_each_member's_sign": {"agree": 4, "disagree": 0}, "on_each_pair's_order": {"agree": 6, "disagree": 0}, "mean_difference": 4.5, "mean_absolute_difference_as_percent_of_the_mean_size": 3.5, "mean_absolute_difference_in_changes_between_members_as_percent_of_their_mean_size": 6.4}, "PBEsol against HSE06": {"on_each_member's_sign": {"agree": 4, "disagree": 0}, "on_each_pair's_order": {"agree": 6, "disagree": 0}, "mean_difference": -40.5, "mean_absolute_difference_as_percent_of_the_mean_size": 26.5, "mean_absolute_difference_in_changes_between_members_as_percent_of_their_mean_size": 32.1}}}]}